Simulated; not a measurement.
{"material": "Fm-3m LaTe(100) on P6₃mc ZnO(10-10)", "family": "metals on semiconductors and insulators", "design": {"substrate": "ZnO", "film": "LaTe", "fit": 1}, "method": "One abrupt interface between two stoichiometric slabs in vacuum, at 0 K, with the film strained to the substrate. Each crystal was relaxed beforehand in r²SCAN+rVV10 in VASP. The learned potential PET-MAD ranked its faces and endings, and with D3 chose the arrangement, and but for a ferromagnet set the film's thinning and inner displacements and each slab's far face, which DFT holds as they are. r²SCAN+rVV10 in our DFT code (PAW, 480 eV, dipole correction) relaxed up to 6 Å on each side of the interface, and the same atoms of each slab alone, for up to three pairs of endings. The values are those of the pair with the highest work of separation less what its two cuts cost in the potential. Band edges are those of the unstrained bulk crystals in HSE06, plus any spin–orbit shift from r²SCAN in VASP, lined up by the atoms' potentials in each slab's middle, and followed to the interface along any field there.", "check_against_measurements": {"summary": "The barriers were compared with published measurements on 249 pairs, whatever face was measured and with a pair's two barriers related by its measured gap, and were 0.45 eV off for electrons and 0.53 for holes (root mean square), with the largest misses on wide gaps. Their differences between two substrates under one metal beat predicting none, though for electrons only narrowly without the gaps of over 5 eV, but those between two metals on one substrate didn't: they were 0.44 eV off against 0.38, though 70% of those measured at 0.2 eV or more had the right sign. The works were compared with those of 62 pairs, mostly from liquid drops on ceramics or glass and then raised by 28% (the median by which the solid metals' calculated surface energies exceed their liquids' measured surface tensions), and were 0.76 J/m² too high on average, most of all on nitrides, SiC and diamond, and their differences were worse than predicting none (1.04 against 0.54 J/m²). The dipole is unchecked. Where two metals' barriers were calculated to differ by 0.65 eV or more, the measured difference was typically a third of that, so a ranking of metals is the calculation's, and may not hold in real contacts. The 25 electron barriers that were calculated at 0.6 eV or less, with 1.5 eV or more for holes, were 0.5 eV too low on average. About a fifth of the library was added after this comparison: most of its magnets, ordered alloys and semimetals, every crystal of over 24 atoms, and those with Pr, Nd or a noble gas. Eleven electron barriers with those metals, seven of them Cr's, were then 0.77 eV off, or 0.43 without Cr on BN, which was 2.2 eV too low. Three more were stopped unfinished.", "properties": {"electron barrier": {"bar": "missed, with an error in a change of substrate of 0.63 eV, against a bar of 0.40 and 1.31 for predicting no change", "least_change_taken_as_resolved": "0.65 eV"}, "hole barrier": {"bar": "missed, with an error in a change of substrate of 0.80 eV, against a bar of 0.40 and 1.71 for predicting no change", "least_change_taken_as_resolved": "0.8 eV"}}, "failed": {"a barrier's change between two metals on one substrate": "an error of 0.44 eV, against a bar of 0.40 and 0.38 for predicting no change", "work of separation": "an error in a change of 1.04 J/m², against a bar of 0.45 and 0.54 for predicting no change"}}, "known_limit": "Against measurements of liquid metals on crystals with a gap, this method's works of separation did worse than predicting no change. They are those of ideal, clean faces, and can be many times the measured ones, above all on diamond, SiC and nitrides.", "warnings": ["Nothing tests whether the two crystals would react, or whether this interface could be grown. Other faces, endings or oxygen contents can give very different values."], "caution": "Some of these results are doubtful; see the notes after them.", "substrate": {"formula": "ZnO", "space_group": "P6_3mc", "lattice_lengths_A": [3.232, 3.232, 5.202], "face": "(10-10)", "cells_in_the_ending": 1, "outer_planes_before_relaxing": "ZnO, ZnO at 0.9 Å, ZnO at 2.8 Å", "hse06_gap_eV": 2.52, "spin_orbit_coupling_included": true, "bare_ionisation_energy_eV": 7.07, "bare_electron_affinity_eV": 4.55}, "film": {"formula": "LaTe", "space_group": "Fm-3m", "lattice_lengths_A": [6.466, 6.466, 6.466], "face": "(100)", "cells_in_the_ending": 1, "outer_planes_before_relaxing": "LaTe, LaTe at 3.2 Å", "bare_work_function_eV": 2.92}, "fit": "5 cells of LaTe(100) on 6 of ZnO(10-10), with [001] along [1-210], in 100.9 Å² and 232 atoms; the film is strained by +0.0% and −3.5% in the plane and +0.6% along its normal", "values": {"electron_barrier_eV": -0.33, "hole_barrier_eV": 2.85, "work_of_separation_J_per_m2": 1.29, "shortest_distance_across_A": 2.32, "interface_dipole_eV": -1.3}, "standard_errors": {"electron_barrier_eV": 0.33, "hole_barrier_eV": 0.33}, "definitions": {"electron_barrier_eV": "The substrate's conduction edge less the Fermi level.", "hole_barrier_eV": "The Fermi level less the substrate's valence edge.", "work_of_separation_J_per_m2": "The energy to part the interface into two relaxed slabs, with the film still strained.", "shortest_distance_across_A": "The shortest distance between an atom of the substrate and one of the film.", "interface_dipole_eV": "How far joining raises the film's levels against the substrate's, from where a common vacuum level puts them.", "standard_errors": "Rough allowances for tied endings, a field in a slab or charge in r²SCAN's bands. They aren't statistical, and leave out the method's own error."}, "search": ["the learned potential PET-MAD, with D3's dispersion, relaxed 32 placings, and has a work of separation of 1.27 J/m² for this one", "ZnO ends, before relaxing and in one cell of its face, in ZnO, ZnO at 0.9 Å, ZnO at 2.8 Å", "LaTe ends, before relaxing and in one cell of its face, in LaTe, LaTe at 3.2 Å"], "other_endings": [], "bonding": "shortest distance across 2.32 Å (La–O, the film's atom first); contacts within 1.17 times their covalent radii and 0.7 Å of both atoms' shortest: La–O 6.9 per nm² at 2.32–2.87 Å, La–Zn 6.9 per nm² at 2.96–3.73 Å", "structure": {"cell_A": [[-6.464, 0.0, 0.0], [-3.232, -15.606, 0.0], [0.0, 0.0, 48.0]], "symbols": "Zn O Zn O Zn O Zn O Zn O Zn O Zn O Zn O Zn O Zn O Zn O Zn O Zn O Zn O Zn O Zn O Zn O Zn O Zn O Zn O Zn O Zn O Zn O Zn O Zn O Zn O Zn O Zn O Zn O Zn O Zn O Zn O Zn O Zn O Zn O Zn O Zn O Zn O Zn O Zn O Zn O Zn O Zn O Zn O Zn O Zn O Zn O Zn O Zn O Zn O Zn O Zn O Zn O Zn O Zn O Zn O Zn O Zn O Zn O Zn O Zn O Zn O Zn O Zn O Zn O Zn O Zn O Zn O Zn O Zn O Zn O Zn O Zn O Zn O Zn O Zn O Zn O Zn O Zn O Zn O Zn O Zn O Zn O Zn O Zn O Zn O Zn O Zn O Zn O Zn O Zn O Zn O Zn O Zn O Zn O Zn O La Te La Te La Te La Te La Te La Te La Te La Te La Te La Te La Te La Te La Te La Te La Te La Te La Te La Te La Te La Te", "substrate_atoms": 192, "positions_from_the_learned_potential_A": [[-4.86, -10.58, 7.65], [-4.85, -7.19, 7.33], [-3.23, -7.8, 8.13], [-3.24, -9.76, 8.25], [-3.23, -10.41, 10.16], [-3.23, -7.17, 10.08], [-4.85, -7.78, 11.0], [-4.85, -9.76, 11.03], [-4.85, -10.4, 12.89], [-4.85, -7.18, 12.89], [-3.23, -7.8, 13.82], [-3.23, -9.78, 13.82], [-3.23, -10.4, 15.69], [-3.23, -7.18, 15.69], [-4.85, -7.8, 16.62], [-4.85, -9.78, 16.62], [-4.85, -10.4, 18.49], [-4.85, -7.18, 18.49], [-3.23, -7.8, 19.42], [-3.23, -9.78, 19.42], [-3.23, -10.4, 21.28], [-3.23, -7.18, 21.28], [-4.85, -7.8, 22.22], [-4.85, -9.78, 22.22], [-4.77, -10.41, 24.05], [-4.8, -7.18, 24.11], [-6.43, -7.83, 24.94], [-6.47, -9.79, 24.85], [-3.22, -10.5, 27.0], [-3.16, -7.24, 26.96], [-4.77, -7.93, 27.95], [-4.98, -9.94, 27.74], [-4.86, -5.38, 7.65], [-4.85, -1.99, 7.33], [-3.23, -2.59, 8.13], [-3.24, -4.56, 8.25], [-3.23, -5.21, 10.16], [-3.23, -1.97, 10.08], [-4.85, -2.58, 11.0], [-4.85, -4.56, 11.03], [-4.85, -5.2, 12.89], [-4.85, -1.97, 12.89], [-3.23, -2.6, 13.82], [-3.23, -4.57, 13.82], [-3.23, -5.2, 15.69], [-3.23, -1.97, 15.69], [-4.85, -2.6, 16.62], [-4.85, -4.57, 16.62], [-4.85, -5.2, 18.49], [-4.85, -1.97, 18.49], [-3.23, -2.6, 19.42], [-3.23, -4.57, 19.42], [-3.23, -5.2, 21.28], [-3.23, -1.97, 21.28], [-4.85, -2.6, 22.22], [-4.85, -4.57, 22.22], [-4.8, -5.21, 24.06], [-4.84, -1.96, 24.09], [-6.45, -2.64, 24.91], [-6.47, -4.61, 24.96], [-3.27, -5.26, 27.04], [-3.27, -1.94, 26.93], [-4.91, -2.67, 27.8], [-4.99, -4.68, 27.85], [-8.09, -10.58, 7.65], [-1.62, -7.19, 7.33], [-6.47, -7.8, 8.13], [-6.47, -9.76, 8.25], [-6.47, -10.41, 10.16], [-6.47, -7.17, 10.08], [-1.62, -7.78, 11.0], [-8.08, -9.76, 11.03], [-8.08, -10.4, 12.89], [-1.62, -7.18, 12.89], [-6.46, -7.8, 13.82], [-6.46, -9.78, 13.82], [-6.46, -10.4, 15.69], [-6.46, -7.18, 15.69], [-1.62, -7.8, 16.62], [-8.08, -9.78, 16.62], [-8.08, -10.4, 18.49], [-1.62, -7.18, 18.49], [-6.46, -7.8, 19.42], [-6.46, -9.78, 19.42], [-6.46, -10.4, 21.28], [-6.46, -7.18, 21.28], [-1.62, -7.8, 22.22], [-8.08, -9.78, 22.22], [-8.15, -10.43, 24.04], [-1.61, -7.19, 24.11], [-3.21, -7.84, 25.04], [-3.22, -9.82, 25.12], [-6.47, -10.54, 26.57], [-6.38, -7.32, 26.88], [-8.0, -7.99, 27.68], [-7.93, -9.93, 27.83], [-1.62, -5.38, 7.65], [-1.62, -1.99, 7.33], [-6.47, -2.59, 8.13], [-6.47, -4.56, 8.25], [-6.47, -5.21, 10.16], [-6.47, -1.97, 10.08], [-1.62, -2.58, 11.0], [-1.62, -4.56, 11.03], [-1.62, -5.2, 12.89], [-1.62, -1.97, 12.89], [-6.46, -2.6, 13.82], [-6.46, -4.57, 13.82], [-6.46, -5.2, 15.69], [-6.46, -1.97, 15.69], [-1.62, -2.6, 16.62], [-1.62, -4.57, 16.62], [-1.62, -5.2, 18.49], [-1.62, -1.97, 18.49], [-6.46, -2.6, 19.42], [-6.46, -4.57, 19.42], [-6.46, -5.2, 21.28], [-6.46, -1.97, 21.28], [-1.62, -2.6, 22.22], [-1.62, -4.57, 22.22], [-1.66, -5.22, 24.06], [-1.64, -1.99, 24.11], [-3.26, -2.64, 24.97], [-3.23, -4.6, 25.15], [-6.44, -5.38, 26.72], [-6.47, -2.01, 26.8], [-1.64, -2.81, 27.32], [-1.48, -4.64, 27.86], [-1.62, -0.17, 7.65], [-4.85, -12.39, 7.33], [-3.23, -13.0, 8.13], [-3.24, -14.96, 8.25], [-6.47, -0.01, 10.16], [-3.23, -12.37, 10.08], [-4.85, -12.98, 11.0], [-4.85, -14.96, 11.03], [-4.85, -15.6, 12.89], [-4.85, -12.38, 12.89], [-3.23, -13.0, 13.82], [-3.23, -14.98, 13.82], [-3.23, -15.6, 15.69], [-3.23, -12.38, 15.69], [-4.85, -13.0, 16.62], [-4.85, -14.98, 16.62], [-4.85, -15.6, 18.49], [-4.85, -12.38, 18.49], [-3.23, -13.0, 19.42], [-3.23, -14.98, 19.42], [-3.23, -15.6, 21.28], [-3.23, -12.38, 21.28], [-4.85, -13.0, 22.22], [-4.85, -14.98, 22.22], [-1.58, -0.01, 24.05], [-4.82, -12.39, 24.1], [-6.46, -13.0, 24.94], [-6.47, -14.96, 24.89], [-0.1, -0.04, 27.04], [-3.2, -12.48, 26.92], [-4.85, -12.96, 28.02], [-5.02, -15.14, 28.01], [-4.86, -0.17, 7.65], [-8.08, -12.39, 7.33], [-6.47, -13.0, 8.13], [-6.47, -14.96, 8.25], [-3.23, -0.01, 10.16], [-6.47, -12.37, 10.08], [-8.08, -12.98, 11.0], [-8.08, -14.96, 11.03], [-8.08, -15.6, 12.89], [-8.08, -12.38, 12.89], [-6.46, -13.0, 13.82], [-6.46, -14.98, 13.82], [-6.46, -15.6, 15.69], [-6.46, -12.38, 15.69], [-8.08, -13.0, 16.62], [-8.08, -14.98, 16.62], [-8.08, -15.6, 18.49], [-8.08, -12.38, 18.49], [-6.46, -13.0, 19.42], [-6.46, -14.98, 19.42], [-6.46, -15.6, 21.28], [-6.46, -12.38, 21.28], [-8.08, -13.0, 22.22], [-8.08, -14.98, 22.22], [-8.15, -15.59, 24.06], [-8.1, -12.4, 24.11], [-3.24, -13.06, 25.03], [-3.26, -15.03, 25.13], [-6.42, -15.52, 26.68], [-6.47, -12.49, 26.9], [-8.07, -13.23, 27.69], [-8.02, -15.16, 27.88], [-3.57, -10.37, 40.22], [-6.8, -10.37, 40.67], [-6.8, -10.38, 37.32], [-3.57, -10.38, 37.12], [-3.58, -10.38, 33.99], [-6.8, -10.38, 33.96], [-6.35, -10.44, 29.56], [-3.33, -10.41, 30.84], [-6.8, -13.49, 40.22], [-3.57, -13.49, 40.67], [-3.57, -13.5, 37.32], [-6.8, -13.5, 37.12], [-6.9, -13.49, 34.01], [-3.67, -13.51, 34.01], [-3.8, -13.64, 30.76], [-7.05, -13.38, 30.81], [-3.57, -4.13, 40.22], [-6.8, -4.13, 40.67], [-6.8, -4.13, 37.32], [-3.57, -4.13, 37.12], [-3.54, -4.12, 33.95], [-6.76, -4.16, 33.91], [-6.49, -4.31, 29.76], [-3.33, -4.0, 30.77], [-0.34, -1.01, 40.22], [-3.57, -1.01, 40.67], [-3.57, -1.01, 37.32], [-0.34, -1.01, 37.12], [-0.32, -1.04, 33.95], [-3.55, -1.0, 33.93], [-3.44, -0.7, 29.53], [-0.25, -1.19, 30.69], [-6.8, -7.25, 40.22], [-3.57, -7.25, 40.67], [-3.57, -7.26, 37.32], [-6.8, -7.26, 37.12], [-6.88, -7.27, 33.95], [-3.65, -7.25, 34.06], [-3.64, -7.21, 30.87], [-6.92, -7.37, 30.65]], "relaxed_positions_A": [[-4.86, -10.58, 7.65], [-4.85, -7.19, 7.33], [-3.23, -7.8, 8.13], [-3.24, -9.76, 8.25], [-3.23, -10.41, 10.16], [-3.23, -7.17, 10.08], [-4.85, -7.78, 11.0], [-4.85, -9.76, 11.03], [-4.85, -10.4, 12.89], [-4.85, -7.18, 12.89], [-3.23, -7.8, 13.82], [-3.23, -9.78, 13.82], [-3.23, -10.4, 15.69], [-3.23, -7.18, 15.69], [-4.85, -7.8, 16.62], [-4.85, -9.78, 16.62], [-4.85, -10.4, 18.49], [-4.85, -7.18, 18.49], [-3.23, -7.8, 19.42], [-3.23, -9.78, 19.42], [-3.23, -10.4, 21.28], [-3.23, -7.18, 21.28], [-4.85, -7.8, 22.22], [-4.85, -9.78, 22.22], [-4.77, -10.41, 24.06], [-4.82, -7.19, 24.1], [-6.45, -7.83, 24.98], [-6.47, -9.79, 24.84], [-3.24, -10.49, 27.04], [-3.18, -7.22, 26.94], [-4.78, -7.88, 28.0], [-5.0, -9.89, 27.73], [-4.86, -5.38, 7.65], [-4.85, -1.99, 7.33], [-3.23, -2.59, 8.13], [-3.24, -4.56, 8.25], [-3.23, -5.21, 10.16], [-3.23, -1.97, 10.08], [-4.85, -2.58, 11.0], [-4.85, -4.56, 11.03], [-4.85, -5.2, 12.89], [-4.85, -1.97, 12.89], [-3.23, -2.6, 13.82], [-3.23, -4.57, 13.82], [-3.23, -5.2, 15.69], [-3.23, -1.97, 15.69], [-4.85, -2.6, 16.62], [-4.85, -4.57, 16.62], [-4.85, -5.2, 18.49], [-4.85, -1.97, 18.49], [-3.23, -2.6, 19.42], [-3.23, -4.57, 19.42], [-3.23, -5.2, 21.28], [-3.23, -1.97, 21.28], [-4.85, -2.6, 22.22], [-4.85, -4.57, 22.22], [-4.81, -5.22, 24.08], [-4.85, -1.96, 24.08], [-6.45, -2.64, 24.92], [-6.48, -4.61, 24.96], [-3.29, -5.27, 27.08], [-3.27, -1.94, 26.94], [-4.91, -2.65, 27.85], [-5.02, -4.64, 27.82], [-8.09, -10.58, 7.65], [-1.62, -7.19, 7.33], [-6.47, -7.8, 8.13], [-6.47, -9.76, 8.25], [-6.47, -10.41, 10.16], [-6.47, -7.17, 10.08], [-1.62, -7.78, 11.0], [-8.08, -9.76, 11.03], [-8.08, -10.4, 12.89], [-1.62, -7.18, 12.89], [-6.46, -7.8, 13.82], [-6.46, -9.78, 13.82], [-6.46, -10.4, 15.69], [-6.46, -7.18, 15.69], [-1.62, -7.8, 16.62], [-8.08, -9.78, 16.62], [-8.08, -10.4, 18.49], [-1.62, -7.18, 18.49], [-6.46, -7.8, 19.42], [-6.46, -9.78, 19.42], [-6.46, -10.4, 21.28], [-6.46, -7.18, 21.28], [-1.62, -7.8, 22.22], [-8.08, -9.78, 22.22], [-8.16, -10.43, 24.05], [-1.63, -7.19, 24.1], [-3.23, -7.84, 25.05], [-3.23, -9.83, 25.13], [-6.48, -10.51, 26.57], [-6.42, -7.33, 26.9], [-8.05, -7.96, 27.76], [-7.94, -9.93, 27.82], [-1.62, -5.38, 7.65], [-1.62, -1.99, 7.33], [-6.47, -2.59, 8.13], [-6.47, -4.56, 8.25], [-6.47, -5.21, 10.16], [-6.47, -1.97, 10.08], [-1.62, -2.58, 11.0], [-1.62, -4.56, 11.03], [-1.62, -5.2, 12.89], [-1.62, -1.97, 12.89], [-6.46, -2.6, 13.82], [-6.46, -4.57, 13.82], [-6.46, -5.2, 15.69], [-6.46, -1.97, 15.69], [-1.62, -2.6, 16.62], [-1.62, -4.57, 16.62], [-1.62, -5.2, 18.49], [-1.62, -1.97, 18.49], [-6.46, -2.6, 19.42], [-6.46, -4.57, 19.42], [-6.46, -5.2, 21.28], [-6.46, -1.97, 21.28], [-1.62, -2.6, 22.22], [-1.62, -4.57, 22.22], [-1.67, -5.22, 24.08], [-1.65, -1.99, 24.1], [-3.28, -2.64, 24.98], [-3.24, -4.59, 25.15], [-6.46, -5.39, 26.73], [-6.47, -2.0, 26.8], [-1.63, -2.8, 27.3], [-1.51, -4.62, 27.86], [-1.62, -0.17, 7.65], [-4.85, -12.39, 7.33], [-3.23, -13.0, 8.13], [-3.24, -14.96, 8.25], [-6.47, -0.01, 10.16], [-3.23, -12.37, 10.08], [-4.85, -12.98, 11.0], [-4.85, -14.96, 11.03], [-4.85, -15.6, 12.89], [-4.85, -12.38, 12.89], [-3.23, -13.0, 13.82], [-3.23, -14.98, 13.82], [-3.23, -15.6, 15.69], [-3.23, -12.38, 15.69], [-4.85, -13.0, 16.62], [-4.85, -14.98, 16.62], [-4.85, -15.6, 18.49], [-4.85, -12.38, 18.49], [-3.23, -13.0, 19.42], [-3.23, -14.98, 19.42], [-3.23, -15.6, 21.28], [-3.23, -12.38, 21.28], [-4.85, -13.0, 22.22], [-4.85, -14.98, 22.22], [-1.57, -0.01, 24.06], [-4.83, -12.38, 24.1], [-6.46, -12.99, 24.97], [-6.48, -14.96, 24.89], [-0.08, -0.04, 27.06], [-3.22, -12.48, 26.94], [-4.86, -13.02, 28.06], [-5.01, -15.15, 27.98], [-4.86, -0.17, 7.65], [-8.08, -12.39, 7.33], [-6.47, -13.0, 8.13], [-6.47, -14.96, 8.25], [-3.23, -0.01, 10.16], [-6.47, -12.37, 10.08], [-8.08, -12.98, 11.0], [-8.08, -14.96, 11.03], [-8.08, -15.6, 12.89], [-8.08, -12.38, 12.89], [-6.46, -13.0, 13.82], [-6.46, -14.98, 13.82], [-6.46, -15.6, 15.69], [-6.46, -12.38, 15.69], [-8.08, -13.0, 16.62], [-8.08, -14.98, 16.62], [-8.08, -15.6, 18.49], [-8.08, -12.38, 18.49], [-6.46, -13.0, 19.42], [-6.46, -14.98, 19.42], [-6.46, -15.6, 21.28], [-6.46, -12.38, 21.28], [-8.08, -13.0, 22.22], [-8.08, -14.98, 22.22], [-8.16, -15.58, 24.07], [-8.11, -12.4, 24.1], [-3.25, -13.04, 25.05], [-3.26, -15.02, 25.14], [-6.42, -15.53, 26.67], [-6.46, -12.47, 26.92], [-8.08, -13.22, 27.69], [-8.01, -15.15, 27.85], [-3.58, -10.37, 40.25], [-6.81, -10.37, 40.71], [-6.81, -10.38, 37.35], [-3.57, -10.38, 37.16], [-3.57, -10.38, 34.0], [-6.8, -10.38, 33.97], [-6.36, -10.44, 29.53], [-3.32, -10.39, 30.86], [-6.81, -13.49, 40.25], [-3.57, -13.49, 40.71], [-3.57, -13.5, 37.35], [-6.81, -13.5, 37.16], [-6.87, -13.49, 34.02], [-3.64, -13.52, 34.03], [-3.69, -13.62, 30.79], [-6.97, -13.37, 30.8], [-3.58, -4.13, 40.25], [-6.81, -4.13, 40.71], [-6.81, -4.14, 37.35], [-3.57, -4.14, 37.16], [-3.52, -4.11, 33.98], [-6.75, -4.16, 33.91], [-6.5, -4.27, 29.75], [-3.32, -3.98, 30.78], [-0.34, -1.01, 40.25], [-3.57, -1.01, 40.71], [-3.57, -1.01, 37.35], [-0.34, -1.01, 37.16], [-0.34, -1.06, 33.96], [-3.57, -1.0, 33.94], [-3.42, -0.69, 29.53], [-0.23, -1.16, 30.7], [-6.81, -7.25, 40.25], [-3.57, -7.25, 40.71], [-3.57, -7.26, 37.35], [-6.81, -7.26, 37.16], [-6.79, -7.27, 33.95], [-3.56, -7.25, 34.06], [-3.49, -7.19, 30.87], [-6.76, -7.37, 30.66]], "largest_force_eV_per_A": 0.041}, "notes_on_the_results": {"warnings": ["The Fermi level has reached r²SCAN's own conduction band, whose carriers hold it back, so the barriers are less sure. The edges are read just behind the relaxed atoms.", "A negative barrier's size isn't reliable, since the edges were corrected after the charge had settled, and the k-mesh misses the band's extremum. It means that there is little or no barrier, and that the other is about the gap.", "The interface has rearranged, moving an atom of La in LaTe by 1.3 Å. The work includes that, and another search could end elsewhere."]}, "run_times": ["structure search with the learned potential PET-MAD and D3 (232 atoms): 516 s on 16 vCPUs (AMD EPYC).", "r²SCAN+rVV10 potentials and edges of a bulk crystal in our DFT code (4 atoms): 4 s on 16 vCPUs (AMD EPYC).", "HSE06 band edges of a bulk crystal in our DFT code (4 atoms): 13 s on 16 vCPUs (Intel Xeon).", "r²SCAN+rVV10 relaxation of a slab in our DFT code, 3 runs (40 to 232 atoms): 49 to 966 s each on 16 vCPUs (AMD EPYC).", "r²SCAN+rVV10 single point of a slab in our DFT code (232 atoms): 283 s on 60 vCPUs (AMD EPYC).", "r²SCAN+rVV10 single point of a slab in our DFT code, 2 runs (40 to 192 atoms): 22 to 291 s each on 16 vCPUs (AMD EPYC, Intel Xeon)."]}